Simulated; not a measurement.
{"formula": "AuIn5Se8", "space_group": "C2", "property": "effective masses", "method": {"name": "r²SCAN+rVV10 without spin–orbit coupling or phonons, as the bare bands' conductivity masses, averaged over each edge's carriers at 300 K", "program": "The DFT code and BoltzTraP2 26.3.1"}, "notes": ["A carrier's mass is the harmonic mean over directions.", "The distance to the next band is the least at one k-point, among the states within 0.1 eV of the edge.", "Spin–orbit coupling on its heavy atoms can change the masses markedly."], "caution": "Some of these results are doubtful; see the notes after them.", "values": {"electron_mass_mₑ": 0.11, "electron_masses_by_direction_mₑ": {"at 8° from [101]": 0.093, "at 8° from [10−1]": 0.11, "along b": 0.16}, "electron_density_of_states_mass_mₑ": 0.1, "effective_density_of_conduction_states_at_300_K_per_cm3": 8.5e+17, "conduction_bottom_at": "Γ", "distance_to_the_next_conduction_band_eV": 0.98, "hole_mass_mₑ": 0.63, "hole_masses_by_direction_mₑ": {"at 17° from [101]": 0.35, "at 17° from [10−1]": 0.92, "along b": 1.2}, "hole_density_of_states_mass_mₑ": 0.77, "effective_density_of_valence_states_at_300_K_per_cm3": 1.7e+19, "valence_top_at": "Γ", "distance_to_the_next_valence_band_eV": 0.08}, "structure": {"cell": {"a": 8.226, "b": 11.602, "c": 8.246, "beta": 90.37}, "sites": [["Au", "2a", 0, 0, 0], ["In", "2a", 0, 0.479, 0], ["In", "2b", 0, 0.489, 0.5], ["In", "2b", 0, 1.0041, 0.5], ["In", "4c", 0.2374, 0.2408, 0.2398], ["Se", "4c", 0.0162, 0.6253, 0.2478], ["Se", "4c", 0.0344, 0.1327, 0.7508], ["Se", "4c", 0.2428, 0.8553, 0.0261], ["Se", "4c", 0.2442, 0.8569, 0.481]], "relaxed_in": "r²SCAN+rVV10", "starting_structure": "a guess, made by putting other elements into another crystal's structure, and relaxing or resizing it with learned potentials"}, "ground_state": {"method": "r²SCAN+rVV10", "program": "dft", "energy_above_hull_meV_per_atom": 25, "magnetic_order": "none"}, "notes_on_the_results": {"notes": ["The gap of these bands, 0.26 eV, is well under HSE06's with spin–orbit coupling, 0.68, so a light band's mass is probably too light.", "The remaining notes are on the crystal's structure and ground state.", "In r²SCAN+rVV10, a gap as narrow as this crystal's is often half the real one, or less."], "on_the_method": {"known_error": "These bands' gap is far from HSE06's, which our tests don't cover, and a light band's mass can then be off by a factor of two or more."}}, "run_times": {"this_property": ["r²SCAN+rVV10 single point with band energies, 6 runs (14 atoms, 63 k-points): from 20 s (bands at 44 k-points) to 79 s (bands at 320 k-points) on 16 vCPUs (AMD EPYC), summing to 5.2 min.", "BoltzTraP2, band interpolation and Boltzmann transport (14 atoms, 4 bands, 759 irreducible k-points): 20 s on 4 vCPUs (AMD EPYC).", "Together these used 84 vCPU-minutes."]}}